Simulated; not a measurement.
{"material": "P-6m2 WC(10-10) on P-3m1 Pr₂O₃(0001)", "family": "metals on semiconductors and insulators", "design": {"substrate": "Pr2O3", "film": "WC", "fit": 1}, "method": "One abrupt interface between two stoichiometric slabs in vacuum, at 0 K, with the film strained to the substrate. Indices are on the axes of each space group's standard setting. Each crystal was relaxed beforehand in r²SCAN+rVV10 in VASP. The learned potential PET-MAD ranked its faces and endings, and with D3 chose the arrangement, and but for magnetic metals and some other magnets set the film's thinning and inner displacements and each slab's far face, which DFT holds as they are. r²SCAN+rVV10 in our DFT code (PAW, 480 eV, dipole correction) relaxed up to 6 Å on each side of the interface, and the same atoms of each slab alone, for up to three pairs of endings. The values are those of the pair with the highest work of separation less the cost of its two cuts, which is the potential's less what the bare slabs gain in DFT. Band edges are those of the unstrained bulk crystals in HSE06, plus any spin–orbit shift from r²SCAN in VASP, lined up by the atoms' potentials in each slab's middle, and followed to the interface along any field there.", "check_against_measurements": {"summary": "The barriers were compared with published measurements on 249 pairs, whatever face was measured and with a pair's two barriers related by its measured gap, and were 0.45 eV off for electrons and 0.53 for holes (root mean square), with the largest misses on wide gaps. Their differences between two substrates under one metal beat predicting none, though for electrons only narrowly without the gaps of over 5 eV, but those between two metals on one substrate didn't: they were 0.44 eV off against 0.38, though 70% of those measured at 0.2 eV or more had the right sign. The works were compared with those of 62 pairs, mostly from liquid drops on ceramics or glass and then raised by 28% (the median by which the solid metals' calculated surface energies exceed their liquids' measured surface tensions), and were 0.76 J/m² too high on average, most of all on nitrides, SiC and diamond, and their differences were worse than predicting none (1.04 against 0.54 J/m²). The dipole is unchecked. Where two metals' barriers were calculated to differ by 0.65 eV or more, the measured difference was typically a third of that, so a ranking of metals is the calculation's, and may not hold in real contacts. The 25 electron barriers that were calculated at 0.6 eV or less, with 1.5 eV or more for holes, were 0.5 eV too low on average. About a fifth of the library was added after this comparison: most of its magnets, ordered alloys and semimetals, every crystal of over 24 atoms, and those with Pr, Nd or a noble gas. Eleven electron barriers with those metals, seven of them Cr's, were then 0.77 eV off, or 0.43 without Cr on BN, which was 2.2 eV too low. Three more were stopped unfinished.", "properties": {"electron barrier": {"bar": "missed, with an error in a change of substrate of 0.63 eV, against a bar of 0.40 and 1.31 for predicting no change", "least_change_taken_as_resolved": "0.65 eV"}, "hole barrier": {"bar": "missed, with an error in a change of substrate of 0.80 eV, against a bar of 0.40 and 1.71 for predicting no change", "least_change_taken_as_resolved": "0.8 eV"}}, "failed": {"a barrier's change between two metals on one substrate": "an error of 0.44 eV, against a bar of 0.40 and 0.38 for predicting no change", "work of separation": "an error in a change of 1.04 J/m², against a bar of 0.45 and 0.54 for predicting no change"}}, "known_limit": "Against measurements of liquid metals on crystals with a gap, this method's works of separation did worse than predicting no change. They are those of ideal, clean faces, and can be many times the measured ones, above all on diamond, SiC and nitrides.", "warnings": ["The 4f electrons of Pr are held in the core, as for a trivalent atom, by pslibrary's PAW files with an added f projector that was set by agreement with VASP.", "In real Pr₂O₃, 4f levels can lie inside this gap, which may then be narrower by over 1 eV, with a higher valence edge, and neither code has them.", "Nothing tests how far the two crystals would react in time, or whether this interface could be grown. Other faces, endings or oxygen contents can give very different values."], "substrate": {"formula": "Pr2O3", "space_group": "P-3m1", "lattice_lengths_A": [3.882, 3.882, 6.031], "face": "(0001)", "cells_in_the_ending": 1, "outer_planes_before_relaxing": "O, Pr at 0.6 Å, O at 2.1 Å", "on_the_relaxed_bare_face": "each element's outermost atom lies at a depth of 0.0 Å for O and 0.6 Å for Pr", "hse06_gap_eV": 5.2, "r2scan_rvv10_gap_without_spin_orbit_coupling_eV": 4.14, "spin_orbit_coupling_included": true, "bare_ionisation_energy_eV": 6.63, "bare_electron_affinity_eV": 1.43}, "film": {"formula": "WC", "space_group": "P-6m2", "lattice_lengths_A": [2.905, 2.905, 2.833], "face": "(10-10)", "cells_in_the_ending": 1, "outer_planes_before_relaxing": "C, W at 0.8 Å, C at 2.5 Å", "on_the_relaxed_bare_face": "each element's outermost atom lies at a depth of 0.0 Å for C and 0.7 Å for W", "note": "The lattice lengths are the unstrained crystal's, and the bare levels the strained film's.", "bare_work_function_eV": 5.63}, "fit": "5 cells of WC(10-10) on 3 of Pr₂O₃(0001), with [1-213] along [11-20], in 39.1 Å² and 95 atoms; the film is strained by −0.2% and −4.7% in the plane and +1.4% along its normal", "values": {"electron_barrier_eV": 3.34, "hole_barrier_eV": 1.85, "work_of_separation_J_per_m2": 1.39, "shortest_distance_across_A": 1.39, "interface_dipole_eV": 0.86}, "standard_errors": {}, "definitions": {"electron_barrier_eV": "The substrate's conduction edge less the Fermi level.", "hole_barrier_eV": "The Fermi level less the substrate's valence edge.", "work_of_separation_J_per_m2": "The energy to part the interface into two relaxed slabs, with the film still strained.", "shortest_distance_across_A": "The shortest distance between an atom of the substrate and one of the film.", "interface_dipole_eV": "How far joining raises the film's levels against the substrate's, from where a common vacuum level puts them."}, "search": ["the learned potential PET-MAD, with D3's dispersion, relaxed 32 placings, and has a work of separation of 1.21 J/m² for this one", "Pr₂O₃ ends, before relaxing and in one cell of its face, in O, Pr at 0.6 Å, O at 2.1 Å", "WC ends, before relaxing and in one cell of its face, in C, W at 0.8 Å, C at 2.5 Å", "the potential has no spin, and was given La in place of Pr"], "other_endings": [], "bonding": "shortest distance across 1.39 Å (C–O, the film's atom first); contacts within 1.17 times their covalent radii and 0.7 Å of both atoms' shortest: C–O 2.6 per nm² at 1.39 Å, C–Pr 10.2 per nm² at 2.73–3.23 Å, W–Pr 2.6 per nm² at 3.39 Å", "structure": {"cell_A": [[3.882, 0.0, 0.0], [-1.941, 10.085, 0.0], [0.0, 0.0, 43.2]], "symbols": "O Pr O Pr O O Pr O Pr O O Pr O Pr O O Pr O Pr O O Pr O Pr O O Pr O Pr O O Pr O Pr O O Pr O Pr O O Pr O Pr O W C W C W C W C W C W C W C W C W C W C W C W C W C W C W C W C W C W C W C W C W C W C W C W C W C", "substrate_atoms": 45, "positions_from_the_learned_potential_A": [[-0.0, 2.24, 6.84], [1.94, 1.12, 7.5], [0.0, 0.01, 9.05], [-0.0, 2.24, 10.56], [1.94, 1.12, 11.25], [0.0, 2.24, 13.04], [1.94, 1.12, 13.69], [0.0, 0.0, 15.17], [0.0, 2.24, 16.66], [1.94, 1.12, 17.31], [-0.01, 2.18, 19.07], [1.93, 1.14, 19.81], [1.96, 9.85, 21.36], [0.01, 2.38, 22.84], [1.95, 1.27, 22.91], [1.94, 5.6, 6.84], [-0.0, 4.48, 7.5], [1.94, 3.37, 9.05], [1.94, 5.6, 10.56], [0.0, 4.48, 11.25], [1.94, 5.6, 13.04], [0.0, 4.48, 13.69], [1.94, 3.36, 15.17], [1.94, 5.6, 16.66], [0.0, 4.48, 17.31], [1.94, 5.63, 19.17], [-0.01, 4.41, 19.86], [1.9, 3.27, 20.99], [1.87, 5.73, 22.9], [-0.06, 4.63, 22.56], [-0.0, 8.96, 6.84], [1.94, 7.84, 7.5], [0.0, 6.73, 9.05], [-0.0, 8.96, 10.56], [1.94, 7.84, 11.25], [0.0, 8.96, 13.04], [1.94, 7.84, 13.69], [0.0, 6.72, 15.17], [0.0, 8.96, 16.66], [1.94, 7.84, 17.31], [0.01, 8.99, 19.05], [1.94, 7.88, 19.77], [0.11, 7.12, 21.48], [-0.0, 9.13, 22.77], [1.95, 7.99, 23.94], [1.94, 1.89, 36.36], [-0.0, 1.89, 35.58], [2.91, 0.88, 33.88], [2.91, 2.89, 33.0], [1.94, 1.89, 31.32], [0.0, 1.88, 30.45], [2.92, 0.88, 28.76], [2.91, 2.89, 27.89], [1.95, 1.89, 26.16], [0.0, 1.88, 25.47], [1.94, 5.92, 36.36], [-0.0, 5.92, 35.58], [2.91, 4.91, 33.88], [-0.97, 6.93, 33.0], [1.94, 5.92, 31.32], [0.0, 5.92, 30.45], [2.92, 4.91, 28.76], [-0.97, 6.92, 27.9], [1.95, 5.89, 26.2], [0.01, 5.95, 25.43], [0.0, 3.91, 36.36], [1.94, 3.9, 35.58], [0.97, 2.9, 33.88], [0.97, 4.91, 33.0], [0.0, 3.9, 31.32], [1.94, 3.9, 30.45], [0.97, 2.89, 28.76], [0.98, 4.9, 27.89], [0.01, 3.9, 26.15], [1.95, 3.91, 25.39], [1.94, 9.96, 36.36], [-0.0, 9.95, 35.58], [-0.97, 8.95, 33.88], [0.97, 0.87, 33.0], [1.94, 9.95, 31.32], [0.0, 9.95, 30.45], [-0.96, 8.94, 28.77], [0.98, 0.88, 27.9], [1.95, 9.99, 26.19], [-0.0, 9.91, 25.47], [0.0, 7.94, 36.36], [1.94, 7.94, 35.58], [0.97, 6.93, 33.88], [0.97, 8.94, 33.0], [0.0, 7.94, 31.32], [1.94, 7.93, 30.45], [0.97, 6.93, 28.77], [0.98, 8.94, 27.91], [0.01, 7.93, 26.23], [1.95, 7.93, 25.34]], "relaxed_positions_A": [[-0.0, 2.24, 6.84], [1.94, 1.12, 7.5], [0.0, 0.01, 9.05], [-0.0, 2.24, 10.56], [1.94, 1.12, 11.25], [0.0, 2.24, 13.04], [1.94, 1.12, 13.69], [0.0, 0.0, 15.17], [0.0, 2.24, 16.66], [1.94, 1.12, 17.31], [-0.0, 2.18, 19.08], [1.94, 1.14, 19.73], [1.95, 9.8, 21.31], [0.01, 2.3, 22.66], [1.96, 1.18, 22.88], [1.94, 5.6, 6.84], [-0.0, 4.48, 7.5], [1.94, 3.37, 9.05], [1.94, 5.6, 10.56], [0.0, 4.48, 11.25], [1.94, 5.6, 13.04], [0.0, 4.48, 13.69], [1.94, 3.36, 15.17], [1.94, 5.6, 16.66], [0.0, 4.48, 17.31], [1.94, 5.62, 19.13], [-0.0, 4.42, 19.78], [1.93, 3.32, 21.01], [1.91, 5.65, 22.71], [-0.03, 4.54, 22.64], [-0.0, 8.96, 6.84], [1.94, 7.84, 7.5], [0.0, 6.73, 9.05], [-0.0, 8.96, 10.56], [1.94, 7.84, 11.25], [0.0, 8.96, 13.04], [1.94, 7.84, 13.69], [0.0, 6.72, 15.17], [0.0, 8.96, 16.66], [1.94, 7.84, 17.31], [0.01, 8.99, 19.05], [1.94, 7.87, 19.69], [0.04, 7.0, 21.34], [0.01, 9.05, 22.63], [1.95, 7.91, 23.84], [1.95, 1.82, 36.22], [0.01, 1.82, 35.43], [2.92, 0.81, 33.74], [2.92, 2.82, 32.86], [1.95, 1.82, 31.18], [0.01, 1.82, 30.31], [2.93, 0.81, 28.62], [2.92, 2.83, 27.74], [1.95, 1.83, 26.03], [0.01, 1.82, 25.34], [1.95, 5.86, 36.22], [0.01, 5.85, 35.43], [2.92, 4.85, 33.74], [-0.96, 6.86, 32.86], [1.95, 5.85, 31.18], [0.01, 5.85, 30.31], [2.92, 4.84, 28.62], [-0.96, 6.86, 27.76], [1.96, 5.83, 26.09], [0.02, 5.9, 25.32], [0.01, 3.84, 36.22], [1.95, 3.84, 35.43], [0.98, 2.83, 33.74], [0.98, 4.84, 32.86], [0.01, 3.84, 31.18], [1.95, 3.83, 30.31], [0.98, 2.82, 28.61], [0.97, 4.84, 27.76], [0.01, 3.83, 26.04], [1.95, 3.85, 25.3], [1.95, 9.89, 36.22], [0.01, 9.89, 35.43], [-0.96, 8.88, 33.74], [0.98, 0.81, 32.86], [1.95, 9.89, 31.18], [0.01, 9.88, 30.31], [-0.96, 8.88, 28.63], [0.99, 0.81, 27.75], [1.94, 9.91, 26.08], [0.0, 9.82, 25.36], [0.01, 7.87, 36.22], [1.95, 7.87, 35.43], [0.98, 6.86, 33.74], [0.98, 8.88, 32.86], [0.01, 7.87, 31.18], [1.95, 7.87, 30.31], [0.98, 6.86, 28.63], [0.99, 8.88, 27.76], [0.01, 7.87, 26.1], [1.95, 7.87, 25.24]], "largest_force_eV_per_A": 0.055}, "run_times": ["structure search with the learned potential PET-MAD and D3 (95 atoms): 111 s on 16 vCPUs (AMD EPYC).", "r²SCAN+rVV10 potentials and edges of a bulk crystal in our DFT code (5 atoms): 10 s on 16 vCPUs (Intel Xeon).", "HSE06 band edges of a bulk crystal in our DFT code (5 atoms): 28 s on 16 vCPUs (Intel Xeon).", "r²SCAN+rVV10 relaxation of a slab in our DFT code, 3 runs (45 to 95 atoms): 61 to 363 s each on 16 vCPUs (AMD EPYC).", "r²SCAN+rVV10 single point of a slab in our DFT code, 3 runs (45 to 95 atoms): 30 to 184 s each on 16 vCPUs (AMD EPYC)."]}